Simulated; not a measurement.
{"material": "F-43m AlSb(100) on P4/nmm BaHCl(001)", "family": "junctions of semiconductors and insulators", "design": {"substrate": "BaHCl", "film": "AlSb", "fit": 1}, "method": "One abrupt interface between two stoichiometric slabs in vacuum, at 0 K, with the film strained to the substrate. Indices are on the axes of each space group's standard setting. Each crystal was relaxed beforehand in r²SCAN+rVV10 in VASP. The learned potential PET-MAD ranked its faces and endings, and with D3 chose the arrangement, and but for magnetic metals and some other magnets set the film's thinning and inner displacements and each slab's far face, which DFT holds as they are. r²SCAN+rVV10 in our DFT code (PAW, 480 eV, dipole correction) relaxed up to 6 Å on each side of the interface, and the same atoms of each slab alone, for up to three pairs of endings. The values are those of the pair with the highest work of separation less the cost of its two cuts, which is the potential's less what the bare slabs gain in DFT. Band edges are those of the unstrained bulk crystals in HSE06, plus any spin–orbit shift from r²SCAN in VASP, lined up by the atoms' potentials in each slab's middle, and followed to the interface along any field there.", "check_against_measurements": {"summary": "The valence offsets were compared with published measurements on 103 pairs, whatever face was measured, and the conduction offsets on 40, many of them derived from measured gaps. They were 0.91 and 0.93 eV off (root mean square). Half of the valence offsets were within 0.38 eV, but 19 missed by over 1 eV, and the worst by 3.9 eV. Sorted afterwards, those with a face that is said to be made neutral by a partly filled plane, or with a warning of a field, did no better than predicting no change, and those with a gap of over 6 eV were about 1.2 eV off. The work and the dipole are unchecked. About a fifth of the library was added after this comparison: most of its magnets, ordered alloys and semimetals, every crystal of over 24 atoms, and those with Pr, Nd or a noble gas.", "properties": {"valence offset": {"bar": "missed, with a mean error in a change of 0.92 eV, against a bar of 0.35 and 1.76 for predicting no change", "least_change_taken_as_resolved": "0.95 eV"}, "conduction offset": {"bar": "missed, with a mean error in a change of 0.70 eV, against a bar of 0.35 and 1.42 for predicting no change", "least_change_taken_as_resolved": "0.95 eV"}}}, "known_limit": "Our DFT code often warns that a k-mesh, which is shifted off Γ, lacks the crystal's symmetry. For 107 bulk crystals with that warning, the HSE06 gaps were within 0.1 eV of VASP's. Its effect on the slabs is untested.", "warnings": ["Nothing tests how far the two crystals would react in time, or whether this interface could be grown. Other faces, endings or oxygen contents can give very different values."], "caution": "Some of these results are doubtful; see the notes after them.", "substrate": {"formula": "BaHCl", "space_group": "P4/nmm", "lattice_lengths_A": [4.369, 4.369, 7.188], "face": "(001)", "cells_in_the_ending": 1, "outer_planes_before_relaxing": "Cl, Ba at 1.0 Å, H₂ at 2.5 Å", "on_the_relaxed_bare_face": "each element's outermost atom lies at a depth of 0.0 Å for Cl, 1.0 Å for Ba and 2.5 Å for H", "hse06_gap_eV": 4.43, "r2scan_rvv10_gap_without_spin_orbit_coupling_eV": 3.65, "spin_orbit_coupling_included": true, "bare_ionisation_energy_eV": 6.4, "bare_electron_affinity_eV": 1.97}, "film": {"formula": "AlSb", "space_group": "F-43m", "lattice_lengths_A": [6.165, 6.165, 6.165], "face": "(100)", "cells_in_the_ending": 2, "outer_planes_before_relaxing": "Al, Sb₂ at 1.5 Å", "on_the_relaxed_bare_face": "each element's outermost atom lies at a depth of 0.0 Å for Sb and 0.3 Å for Al", "note": "The lattice lengths are the unstrained crystal's, and the bare levels the strained film's.", "hse06_gap_eV": 1.55, "r2scan_rvv10_gap_without_spin_orbit_coupling_eV": 1.45, "spin_orbit_coupling_included": true, "bare_ionisation_energy_eV": 5.19, "bare_electron_affinity_eV": 3.63}, "fit": "2 cells of AlSb(100) on 2 of BaHCl(001), with [001] along [110], in 38.2 Å² and 68 atoms; the film is strained by +0.2% and +0.2% in the plane and −0.2% along its normal", "values": {"valence_offset_eV": 2.46, "conduction_offset_eV": -0.42, "work_of_separation_J_per_m2": 0.51, "shortest_distance_across_A": 2.41, "interface_dipole_eV": 1.24, "alignment": "straddling (type I), with the lower conduction edge in AlSb and the higher valence edge in AlSb"}, "standard_errors": {}, "definitions": {"valence_offset_eV": "The film's valence edge less the substrate's.", "conduction_offset_eV": "The film's conduction edge less the substrate's.", "work_of_separation_J_per_m2": "The energy to part the interface into two relaxed slabs, with the film still strained.", "shortest_distance_across_A": "The shortest distance between an atom of the substrate and one of the film.", "interface_dipole_eV": "How far joining raises the film's levels against the substrate's, from where a common vacuum level puts them."}, "search": ["the learned potential PET-MAD, with D3's dispersion, relaxed 32 placings of 2 pairs of endings, and has a work of separation of 0.51 J/m² for this one", "BaHCl ends, before relaxing and in one cell of its face, in Cl, Ba at 1.0 Å, H₂ at 2.5 Å", "AlSb(100) is made neutral by a partly filled outer plane, and ends, before relaxing and in 2 cells of its face, in Al, Sb₂ at 1.5 Å"], "other_endings": ["in the same DFT with AlSb ending in Sb, Al₂ at 1.5 Å, which ranks 0.64 J/m² behind: valence offset +0.48 eV, conduction offset −2.40 eV, dipole −0.25 eV and work of separation 0.18 J/m², with a bare ionisation energy of 5.67 eV for AlSb and Sb–Cl nearest across (its joined cell's furthest atom, of Al, moved 0.63 Å; less sure, for states deep in a bare slab's gap)"], "bonding": "shortest distance across 2.41 Å (Al–Cl, the film's atom first); contacts within 1.17 times their covalent radii and 0.7 Å of both atoms' shortest: Al–Cl 2.6 per nm² at 2.41 Å, Sb–Ba 5.2 per nm² at 3.66 Å", "structure": {"cell_A": [[4.369, 4.369, 0.0], [-4.369, 4.369, 0.0], [0.0, 0.0, 57.6]], "symbols": "Cl Ba H H Ba Cl Cl Ba H H Ba Cl Cl Ba H H Ba Cl Cl Ba H H Ba Cl Cl Ba H H Ba Cl Cl Ba H H Ba Cl Al Sb Sb Al Al Sb Sb Al Al Sb Sb Al Al Sb Sb Al Al Sb Sb Al Al Sb Sb Al Al Sb Sb Al Al Sb Sb Al", "substrate_atoms": 36, "positions_from_the_learned_potential_A": [[-2.18, 4.37, 6.98], [0.0, 2.18, 8.02], [-0.0, 8.73, 9.51], [2.18, 2.18, 9.51], [-2.19, 4.37, 11.0], [0.0, 2.18, 11.99], [-2.18, 4.37, 14.19], [0.0, 2.18, 15.19], [0.0, 0.0, 16.69], [2.18, 2.18, 16.69], [-2.18, 4.37, 18.18], [0.0, 2.18, 19.18], [-2.18, 4.37, 21.38], [0.0, 2.19, 22.34], [0.0, 0.05, 23.87], [2.13, 2.19, 23.87], [-2.21, 4.37, 25.37], [-0.0, 2.34, 26.55], [2.19, 4.37, 6.98], [0.0, 6.55, 8.02], [-0.0, 4.37, 9.51], [2.18, 6.55, 9.51], [2.18, 4.37, 11.0], [0.0, 6.55, 11.99], [2.18, 4.37, 14.19], [0.0, 6.55, 15.19], [0.0, 4.37, 16.69], [-2.18, 2.18, 16.69], [2.18, 4.37, 18.18], [0.0, 6.55, 19.18], [2.18, 4.37, 21.38], [0.0, 6.55, 22.45], [0.0, 4.31, 23.86], [-2.13, 2.19, 23.87], [2.21, 4.37, 25.37], [0.0, 6.47, 26.09], [0.01, 8.48, 49.91], [-0.0, 2.2, 50.61], [-0.0, 6.02, 50.62], [2.18, 6.28, 49.04], [-2.18, 6.29, 49.03], [-2.22, 4.1, 47.45], [2.22, 4.1, 47.45], [-0.0, 8.47, 45.91], [-0.0, 4.1, 45.91], [-0.0, 1.92, 44.37], [-0.0, 6.29, 44.37], [2.18, 6.29, 42.84], [-2.19, 6.29, 42.84], [-2.19, 4.1, 41.3], [2.18, 4.1, 41.3], [-0.0, 8.47, 39.76], [-0.0, 4.1, 39.76], [-0.0, 1.92, 38.22], [-0.0, 6.29, 38.22], [2.18, 6.29, 36.68], [-2.19, 6.29, 36.68], [-2.19, 4.1, 35.14], [2.18, 4.1, 35.14], [-0.0, 8.47, 33.6], [-0.0, 4.1, 33.6], [-0.0, 1.94, 32.06], [0.0, 6.27, 32.09], [2.16, 6.27, 30.53], [-2.16, 6.27, 30.53], [-2.49, 4.1, 28.97], [2.5, 4.1, 28.97], [0.0, 3.67, 28.6]], "relaxed_positions_A": [[-2.18, 4.37, 6.98], [0.0, 2.18, 8.02], [-0.0, 8.73, 9.51], [2.18, 2.18, 9.51], [-2.19, 4.37, 11.0], [0.0, 2.18, 11.99], [-2.18, 4.37, 14.19], [0.0, 2.18, 15.19], [0.0, 0.0, 16.69], [2.18, 2.18, 16.69], [-2.18, 4.37, 18.18], [0.0, 2.18, 19.18], [-2.18, 4.37, 21.38], [0.0, 2.19, 22.32], [0.0, 0.07, 23.86], [2.11, 2.18, 23.86], [-2.22, 4.37, 25.34], [0.0, 2.33, 26.58], [2.19, 4.37, 6.98], [0.0, 6.55, 8.02], [-0.0, 4.37, 9.51], [2.18, 6.55, 9.51], [2.18, 4.37, 11.0], [0.0, 6.55, 11.99], [2.18, 4.37, 14.19], [0.0, 6.55, 15.19], [0.0, 4.37, 16.69], [-2.18, 2.18, 16.69], [2.18, 4.37, 18.18], [0.0, 6.55, 19.18], [2.18, 4.37, 21.38], [0.0, 6.54, 22.45], [0.0, 4.29, 23.86], [-2.11, 2.18, 23.86], [2.22, 4.37, 25.34], [0.0, 6.46, 26.11], [0.01, 8.5, 49.95], [0.0, 2.22, 50.65], [-0.0, 6.04, 50.66], [2.18, 6.3, 49.07], [-2.18, 6.3, 49.07], [-2.22, 4.11, 47.49], [2.22, 4.11, 47.48], [0.0, 8.49, 45.95], [0.0, 4.12, 45.95], [0.0, 1.93, 44.41], [0.0, 6.3, 44.41], [2.19, 6.3, 42.87], [-2.18, 6.3, 42.87], [-2.18, 4.12, 41.33], [2.19, 4.12, 41.33], [0.0, 8.49, 39.8], [0.0, 4.12, 39.8], [0.0, 1.93, 38.26], [0.0, 6.3, 38.26], [2.19, 6.3, 36.72], [-2.18, 6.3, 36.72], [-2.18, 4.12, 35.18], [2.19, 4.12, 35.18], [0.0, 8.49, 33.64], [0.0, 4.12, 33.64], [0.0, 1.94, 32.1], [0.0, 6.3, 32.12], [2.16, 6.28, 30.56], [-2.16, 6.28, 30.56], [-2.48, 4.12, 28.98], [2.49, 4.12, 28.98], [0.0, 3.71, 28.55]], "largest_force_eV_per_A": 0.05}, "notes_on_the_results": {"warnings": ["Alone, the slab of AlSb has states deep in its gap, as a face that isn't fully reconstructed does. Its bare levels, the dipole and the work may therefore be far from a real surface's, and so may the line-up where the crystals hardly bond.", "Alone, the slab of AlSb has rearranged, moving an atom of Al by 1.8 Å. Its bare levels are that slab's, and the work is measured against it."]}, "run_times": ["structure search with the learned potential PET-MAD and D3 (68 atoms): 128 s on 16 vCPUs (AMD EPYC).", "r²SCAN+rVV10 potentials and edges of a bulk crystal in our DFT code, 2 runs (2 to 6 atoms): 5 to 8 s each on 16 vCPUs (AMD EPYC).", "HSE06 band edges of a bulk crystal in our DFT code, 2 runs (2 to 6 atoms): 6 to 15 s each on 16 vCPUs (AMD EPYC).", "r²SCAN+rVV10 relaxation of a slab in our DFT code, 5 runs (32 to 68 atoms): 48 to 374 s each on 16 vCPUs (Intel Xeon).", "r²SCAN+rVV10 single point of a slab in our DFT code, 5 runs (32 to 68 atoms): 30 to 123 s each on 16 vCPUs (Intel Xeon)."]}